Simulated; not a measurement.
{"material": "amorphous Si₇₃Al₂₁La₆ oxynitride with 35% N", "family": "silicate, aluminate and oxynitride glasses", "design": {"Al": 21, "Mg": 0, "Sr": 0, "La": 6, "Y": 0, "Sc": 0, "Ta": 0, "Ti": 0, "nitrogen": 35}, "nominal_atomic_percent": {"Si": 28.21, "Al": 8.12, "La": 2.32, "O": 39.88, "N": 21.47}, "method": "One small cell of this glass, which a learned potential quenched from the melt. r²SCAN in the DFT code relaxed the atoms without spin, in a cell whose volume the potential had set, and HSE06 was run on the result. A gap lies between a cell's highest filled and lowest empty levels at Γ, so tail and defect states count. The formation energy is from the elements' crystals and O₂ and N₂ molecules, with no correction. The quench is many orders of magnitude faster than any real melt's, and the glass has no hydrogen or pores, so a deposited film may be denser or lighter. This composition may crystallise, unmix or lose nitrogen when it is really melted.", "check_against_measurements": "None of these values has been checked against measurements.", "atoms_in_the_cell": {"Al": 7, "La": 1, "N": 18, "O": 33, "Si": 24}, "shows_crystalline_order": false, "formation_energy_ev_per_atom": -2.235, "r2scan_gap_ev": 3.276, "hse06_gap_ev": 4.416, "relaxation": {"converged": true, "steps": 8, "energy_change_ev": -0.128, "largest_force_left_ev_per_angstrom": 0.027}, "structure_from_the_learned_potential": {"cubic_cell_side_angstrom": 10.127, "positions_angstrom": {"Al": [[8.559, 9.249, 1.513], [5.581, 5.446, 9.25], [4.88, 1.232, 3.196], [3.22, 3.37, 0.454], [4.767, 2.728, 8.111], [0.528, 8.673, 6.533], [9.237, 7.435, 9.465]], "La": [[1.26, 6.496, 3.937]], "N": [[8.675, 2.164, 6.133], [9.391, 3.624, 1.158], [6.711, 7.378, 5.19], [8.387, 0.964, 1.434], [2.748, 9.243, 0.008], [3.998, 7.939, 4.177], [2.949, 1.557, 3.693], [6.699, 8.294, 7.993], [7.568, 7.906, 0.496], [4.388, 9.826, 2.175], [1.253, 9.867, 7.914], [7.988, 3.149, 3.378], [8.73, 2.86, 9.086], [7.14, 5.232, 0.137], [6.611, 1.177, 4.088], [9.77, 5.67, 9.27], [1.542, 2.206, 6.482], [4.842, 7.128, 9.852]], "O": [[4.833, 5.616, 4.833], [3.228, 9.975, 6.032], [4.464, 7.684, 6.766], [5.8, 2.022, 1.824], [1.943, 7.719, 5.954], [1.82, 9.268, 3.212], [9.33, 8.198, 7.814], [0.074, 4.722, 3.691], [1.852, 3.984, 9.713], [3.569, 1.681, 0.449], [3.58, 1.491, 8.006], [0.596, 1.141, 0.124], [8.445, 5.839, 2.341], [6.385, 2.282, 7.79], [10.065, 8.796, 0.252], [0.35, 1.778, 3.935], [4.039, 3.697, 6.597], [9.66, 7.628, 5.199], [2.142, 6.631, 9.391], [6.574, 3.654, 5.638], [5.981, 5.72, 7.531], [2.352, 4.188, 4.782], [1.661, 4.919, 7.308], [4.551, 3.966, 9.4], [5.429, 9.808, 9.863], [2.929, 3.942, 2.119], [8.228, 0.453, 8.251], [4.626, 3.265, 4.019], [0.681, 0.053, 5.378], [2.941, 7.372, 1.792], [5.984, 6.657, 2.546], [8.12, 9.459, 5.896], [8.364, 8.67, 3.18]], "Si": [[6.018, 7.19, 6.848], [8.02, 9.196, 7.484], [5.095, 4.122, 5.315], [0.11, 1.691, 5.6], [7.45, 2.479, 4.865], [9.354, 2.037, 0.436], [2.3, 3.741, 6.389], [7.263, 1.796, 2.507], [9.036, 4.29, 2.686], [1.309, 5.264, 8.937], [1.567, 0.621, 3.91], [4.06, 0.167, 0.559], [7.201, 6.382, 1.429], [3.432, 8.376, 5.772], [6.064, 8.327, 9.623], [3.026, 3.235, 3.547], [7.972, 2.026, 7.807], [3.362, 8.678, 2.76], [3.199, 7.541, 0.12], [5.458, 6.932, 4.076], [2.412, 0.779, 7.183], [8.193, 8.254, 4.747], [8.686, 4.436, 9.892], [1.159, 9.826, 9.633]]}}, "structure_relaxed_by_dft": {"cubic_cell_side_angstrom": 10.127, "positions_angstrom": {"Al": [[8.518, 9.287, 1.511], [5.578, 5.44, 9.256], [4.901, 1.209, 3.177], [3.208, 3.365, 0.468], [4.776, 2.705, 8.132], [0.529, 8.68, 6.537], [9.208, 7.439, 9.459]], "La": [[1.2, 6.483, 3.923]], "N": [[8.678, 2.154, 6.125], [9.406, 3.634, 1.152], [6.721, 7.397, 5.198], [8.371, 0.992, 1.43], [2.742, 9.248, 0.007], [4.016, 7.941, 4.178], [2.972, 1.533, 3.661], [6.693, 8.306, 7.994], [7.561, 7.913, 0.504], [4.396, 9.8, 2.168], [1.26, 9.853, 7.92], [7.981, 3.156, 3.362], [8.734, 2.869, 9.087], [7.139, 5.223, 0.143], [6.613, 1.184, 4.057], [9.772, 5.679, 9.272], [1.553, 2.187, 6.484], [4.841, 7.133, 9.851]], "O": [[4.87, 5.615, 4.848], [3.23, 9.969, 6.028], [4.457, 7.69, 6.775], [5.79, 2.023, 1.808], [1.941, 7.715, 5.957], [1.833, 9.256, 3.258], [9.31, 8.204, 7.806], [0.08, 4.697, 3.697], [1.837, 3.98, 9.728], [3.541, 1.673, 0.458], [3.593, 1.469, 8.007], [0.599, 1.15, 0.111], [8.477, 5.854, 2.334], [6.398, 2.289, 7.796], [10.066, 8.795, 0.229], [0.398, 1.804, 3.948], [4.046, 3.67, 6.597], [9.651, 7.649, 5.194], [2.158, 6.616, 9.389], [6.573, 3.639, 5.619], [5.986, 5.734, 7.542], [2.345, 4.171, 4.789], [1.678, 4.897, 7.318], [4.543, 3.962, 9.4], [5.425, 9.827, 9.859], [2.905, 3.931, 2.132], [8.228, 0.464, 8.251], [4.624, 3.268, 4.006], [0.665, 0.055, 5.375], [2.924, 7.365, 1.788], [6.005, 6.663, 2.556], [8.124, 9.477, 5.892], [8.346, 8.7, 3.185]], "Si": [[6.01, 7.198, 6.853], [8.013, 9.21, 7.477], [5.095, 4.102, 5.305], [0.116, 1.695, 5.597], [7.449, 2.464, 4.849], [9.352, 2.041, 0.438], [2.311, 3.726, 6.39], [7.237, 1.812, 2.5], [9.037, 4.281, 2.682], [1.31, 5.258, 8.948], [1.594, 0.621, 3.938], [4.053, 0.168, 0.562], [7.215, 6.377, 1.43], [3.427, 8.37, 5.766], [6.051, 8.345, 9.623], [3.029, 3.219, 3.556], [7.984, 2.039, 7.806], [3.359, 8.663, 2.756], [3.193, 7.555, 0.109], [5.476, 6.93, 4.083], [2.416, 0.77, 7.186], [8.187, 8.282, 4.744], [8.691, 4.436, 9.895], [1.15, 9.832, 9.641]]}}, "run_times": ["a learned potential's quench at 7 K/ps in LAMMPS, 4 melts to a run, 4 runs (401 atoms): 4,833 to 5,341 s each on 4 vCPUs (AMD EPYC).", "a learned potential's quench of 6 small cells in LAMMPS (80 atoms): 293 s on 4 vCPUs (AMD EPYC).", "r²SCAN relaxation, 6 runs (80 to 83 atoms): 22 to 35 s each on 16 vCPUs (AMD EPYC).", "r²SCAN single point, 6 runs (80 to 83 atoms): 5 to 10 s each on 16 vCPUs (AMD EPYC).", "HSE06 single point, 6 runs (80 to 83 atoms): 10 to 26 s each on 16 vCPUs (AMD EPYC, Intel Xeon)."]}